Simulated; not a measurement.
{"series": "Adsorption of HfCl4 on fluorinated SiO₂, beyond DFT", "what_changes": "its form and face", "about": "These values are gathered from the members' own records, and the series may have further members that aren't given here. A pair of members is compared in the methods that have both. The methods disagree on it if two put it in opposite orders, each by more than any stated margin, and it's otherwise too close to tell if one is within that margin. Signs are counted likewise. A percentage is null where the mean size is within the margin. Agreement between methods doesn't show that they're right.", "quantities": [{"quantity": "adsorption energy, in eV", "methods_and_checks": ["Plane-wave PAW DFT, with one adsorbate in a periodic slab's cell. A learned potential proposed the poses, r²SCAN+rVV10 relaxed the best, and the other functionals took its lowest structure, which they relaxed again on metals and left as it was elsewhere, so another form may be lower in them. Each value is for the lowest structure found in which the adsorbate stays whole, counted from the clean slab and the free adsorbate, and is negative for binding. A member that reacted in every start, or in effect in its lowest structure, is missing. Reactions weren't searched for and no barrier was calculated, so a member with no remark on a lower product may be only metastable too. Members can also differ in their cell, as each one's coverage shows, and unlike surfaces in their slab's thickness and in how fully they're ended. The methods beyond DFT are single points on r²SCAN+rVV10's structures. The RPA takes the whole slab and PBEsol's orbitals, and rSE adds renormalised single excitations. A CCSD(T)-corrected value is RPA+rSE's on the slab, or failing that r²SCAN+rVV10's, plus CCSD(T)'s difference from it on a capped cluster."], "members": [{"member": "α-quartz SiO₂(0001) with 9.7 F per nm²", "note": "0.7 per nm²; Hf bonded to the surface's F at 2.49 Å; in r²SCAN+rVV10 its class is unchecked against measurements; in CCSD(T) its class is unchecked against measurements", "CCSD(T)-corrected": -0.38, "RPA+rSE": -0.42, "RPA": -0.29, "r²SCAN+rVV10": -0.47, "rev-vdW-DF2": -0.31, "RPBE-D3": -0.28, "HSE06-D3": -0.49, "ωB97M-V": -0.47}, {"member": "α-cristobalite SiO₂(101) with 4.9 F per nm²", "note": "0.6 per nm²; Hf bonded to the surface's F at 2.56 Å; in r²SCAN+rVV10 its class is unchecked against measurements; in CCSD(T) its class is unchecked against measurements", "CCSD(T)-corrected": -0.38, "RPA+rSE": -0.42, "RPA": -0.3, "r²SCAN+rVV10": -0.45, "rev-vdW-DF2": -0.31, "RPBE-D3": -0.3, "HSE06-D3": -0.5, "ωB97M-V": -0.47}, {"member": "amorphous SiO₂ with 4.1 F per nm²", "note": "0.7 per nm²; Hf bonded to the surface's F at 2.71 Å, reaching below the outermost atoms; counted from a metastable form of the clean slab; in r²SCAN+rVV10 its class is unchecked against measurements; in CCSD(T) its class is unchecked against measurements", "CCSD(T)-corrected": -0.54, "RPA+rSE": -0.58, "RPA": -0.42, "r²SCAN+rVV10": -0.62, "rev-vdW-DF2": -0.45, "RPBE-D3": -0.45, "HSE06-D3": -0.75, "ωB97M-V": -0.67}], "agreement": {"margin": 0.05, "all methods": {"on_each_member's_sign": {"agree": 3, "disagree": 0}, "on_each_pair's_order": {"agree": 2, "disagree": 0, "too_close_to_tell": 1}}, "RPA+rSE against CCSD(T)-corrected": {"on_each_member's_sign": {"agree": 3, "disagree": 0}, "on_each_pair's_order": {"agree": 2, "disagree": 0, "too_close_to_tell": 1}, "mean_difference": -0.04, "mean_absolute_difference_as_percent_of_the_mean_size": 9.2, "mean_absolute_difference_in_changes_between_members_as_percent_of_their_mean_size": 0.0}, "RPA against CCSD(T)-corrected": {"on_each_member's_sign": {"agree": 3, "disagree": 0}, "on_each_pair's_order": {"agree": 2, "disagree": 0, "too_close_to_tell": 1}, "mean_difference": 0.0967, "mean_absolute_difference_as_percent_of_the_mean_size": 22.3, "mean_absolute_difference_in_changes_between_members_as_percent_of_their_mean_size": 25.0}, "r²SCAN+rVV10 against CCSD(T)-corrected": {"on_each_member's_sign": {"agree": 3, "disagree": 0}, "on_each_pair's_order": {"agree": 2, "disagree": 0, "too_close_to_tell": 1}, "mean_difference": -0.08, "mean_absolute_difference_as_percent_of_the_mean_size": 18.5, "mean_absolute_difference_in_changes_between_members_as_percent_of_their_mean_size": 12.5}, "rev-vdW-DF2 against CCSD(T)-corrected": {"on_each_member's_sign": {"agree": 3, "disagree": 0}, "on_each_pair's_order": {"agree": 2, "disagree": 0, "too_close_to_tell": 1}, "mean_difference": 0.0767, "mean_absolute_difference_as_percent_of_the_mean_size": 17.7, "mean_absolute_difference_in_changes_between_members_as_percent_of_their_mean_size": 12.5}, "RPBE-D3 against CCSD(T)-corrected": {"on_each_member's_sign": {"agree": 3, "disagree": 0}, "on_each_pair's_order": {"agree": 2, "disagree": 0, "too_close_to_tell": 1}, "mean_difference": 0.09, "mean_absolute_difference_as_percent_of_the_mean_size": 20.8, "mean_absolute_difference_in_changes_between_members_as_percent_of_their_mean_size": 12.5}, "HSE06-D3 against CCSD(T)-corrected": {"on_each_member's_sign": {"agree": 3, "disagree": 0}, "on_each_pair's_order": {"agree": 2, "disagree": 0, "too_close_to_tell": 1}, "mean_difference": -0.147, "mean_absolute_difference_as_percent_of_the_mean_size": 33.8, "mean_absolute_difference_in_changes_between_members_as_percent_of_their_mean_size": 62.5}, "ωB97M-V against CCSD(T)-corrected": {"on_each_member's_sign": {"agree": 3, "disagree": 0}, "on_each_pair's_order": {"agree": 2, "disagree": 0, "too_close_to_tell": 1}, "mean_difference": -0.103, "mean_absolute_difference_as_percent_of_the_mean_size": 23.8, "mean_absolute_difference_in_changes_between_members_as_percent_of_their_mean_size": 25.0}}}]}